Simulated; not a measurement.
{"formula": "AuHf4S8", "space_group": "F-43m", "property": "plasma frequency and Fermi velocity", "method": {"name": "r²SCAN", "program": "The DFT code and BoltzTraP2 26.3.1", "known_error": "In our tests on 28 metals, its plasma frequencies missed the measured ones by 13% in the median and were mostly too high, most of all in the magnets Fe and FeSn, at 1.7 and 2.6 times the measured."}, "notes": ["BoltzTraP2 interpolated the bands from 35 irreducible k-points. The sums over the Fermi surface are at 300 K, without spin–orbit coupling. The plasma frequency is Drude's, unscreened. All electrons are taken to have one mean free path λ, which isn't calculated. Correlations that make electrons heavier are left out."], "values": {"plasma_frequency_eV": 2.43, "rms_fermi_velocity_1e5_m_per_s": 4.3, "resistivity_times_mean_free_path_1e-16_ohm_m2": 36.6}, "structure": {"cell": {"a": 10.5}, "sites": [["Au", "4a", 0, 0, 0], ["Hf", "16e", 0.3781, 0.3781, 0.3781], ["S", "16e", 0.1338, 0.1338, 0.1338], ["S", "16e", 0.6202, 0.6202, 0.6202]], "relaxed_in": "r²SCAN", "starting_structure": "a guess, made by putting other elements into a structure that a learned potential had relaxed, and scaling its cell"}, "ground_state": {"method": "r²SCAN", "program": "dft", "energy_above_hull_meV_per_atom": 98, "magnetic_order": "none"}, "notes_on_the_results": {"notes": ["On their own k-mesh, these sums have 0.27 states per eV and atom at the Fermi level.", "The remaining notes are on the crystal's structure and ground state.", "The ground state's Fermi level lies about 0.7 eV above a gap of about 0.7 eV, with 1 electron between them for every 13 atoms."]}, "run_times": {"this_property": ["r²SCAN single point with band energies, 2 runs (13 atoms, 6×6×6 k-mesh): 34 s (bands at 35 k-points) and 39 s (bands at 20 k-points) on 4 vCPUs (Intel Xeon).", "r²SCAN single point with band energies (13 atoms, 6×6×6 k-mesh, bands at 320 k-points): 64 s on 16 vCPUs (Intel Xeon).", "BoltzTraP2, band interpolation and Boltzmann transport, 2 runs (13 atoms, 3 bands): 3 s (35 irreducible k-points) and 4 s (20 irreducible k-points) on 4 vCPUs (AMD EPYC).", "Together these used 22 vCPU-minutes."]}}